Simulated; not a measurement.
{"material": "Pnnm OsSb₂(010) on Imma SiB₃(100)", "family": "junctions of semiconductors and insulators", "design": {"substrate": "SiB3", "film": "OsSb2", "fit": 1}, "method": "One abrupt interface between two stoichiometric slabs in vacuum, at 0 K, with the film strained to the substrate. Indices are on the axes of each space group's standard setting. Each crystal was relaxed beforehand in r²SCAN+rVV10 in VASP. The learned potential PET-MAD ranked its faces and endings, and with D3 chose the arrangement, and but for magnetic metals and some other magnets set the film's thinning and inner displacements and each slab's far face, which DFT holds as they are. r²SCAN+rVV10 in our DFT code (PAW, 480 eV, dipole correction) relaxed up to 6 Å on each side of the interface, and the same atoms of each slab alone, for up to three pairs of endings. The values are those of the pair with the highest work of separation less the cost of its two cuts, which is the potential's less what the bare slabs gain in DFT. Band edges are those of the unstrained bulk crystals in HSE06, plus any spin–orbit shift from r²SCAN in VASP, lined up by the atoms' potentials in each slab's middle, and followed to the interface along any field there.", "check_against_measurements": {"summary": "The valence offsets were compared with published measurements on 103 pairs, whatever face was measured, and the conduction offsets on 40, many of them derived from measured gaps. They were 0.91 and 0.93 eV off (root mean square). Half of the valence offsets were within 0.38 eV, but 19 missed by over 1 eV, and the worst by 3.9 eV. Sorted afterwards, those with a face that is said to be made neutral by a partly filled plane, or with a warning of a field, did no better than predicting no change, and those with a gap of over 6 eV were about 1.2 eV off. The work and the dipole are unchecked. About a fifth of the library was added after this comparison: most of its magnets, ordered alloys and semimetals, every crystal of over 24 atoms, and those with Pr, Nd or a noble gas.", "properties": {"valence offset": {"bar": "missed, with a mean error in a change of 0.92 eV, against a bar of 0.35 and 1.76 for predicting no change", "least_change_taken_as_resolved": "0.95 eV"}, "conduction offset": {"bar": "missed, with a mean error in a change of 0.70 eV, against a bar of 0.35 and 1.42 for predicting no change", "least_change_taken_as_resolved": "0.95 eV"}}}, "known_limit": "Our DFT code often warns that a k-mesh, which is shifted off Γ, lacks the crystal's symmetry. For 107 bulk crystals with that warning, the HSE06 gaps were within 0.1 eV of VASP's. Its effect on the slabs is untested.", "warnings": ["Only those faces of SiB₃ that have small cells were tried, so it may have one of lower energy.", "Nothing tests how far the two crystals would react in time, or whether this interface could be grown. Other faces, endings or oxygen contents can give very different values."], "caution": "Some of these results are doubtful; see the notes after them.", "substrate": {"formula": "SiB3", "space_group": "Imma", "lattice_lengths_A": [8.352, 12.542, 6.2], "face": "(100)", "cells_in_the_ending": 1, "outer_planes_before_relaxing": "Si₂, B₄ at 0.5 Å, B₄ at 1.0 Å, Si₄B₈ at 1.9 Å", "on_the_relaxed_bare_face": "each element's outermost atom lies at a depth of 0.0 Å for Si and 0.6 Å for B", "hse06_gap_eV": 2.19, "r2scan_rvv10_gap_without_spin_orbit_coupling_eV": 1.53, "spin_orbit_coupling_included": false, "bare_ionisation_energy_eV": 6.43, "bare_electron_affinity_eV": 4.24}, "film": {"formula": "OsSb2", "space_group": "Pnnm", "lattice_lengths_A": [5.95, 6.703, 3.226], "face": "(010)", "cells_in_the_ending": 1, "outer_planes_before_relaxing": "Sb, Os at 0.9 Å, Sb at 1.9 Å", "on_the_relaxed_bare_face": "each element's outermost atom lies at a depth of 0.0 Å for Sb and 1.2 Å for Os", "note": "The lattice lengths are the unstrained crystal's, and the bare levels the strained film's.", "hse06_gap_eV": 0.88, "r2scan_rvv10_gap_without_spin_orbit_coupling_eV": 0.51, "spin_orbit_coupling_included": true, "bare_ionisation_energy_eV": 5.51, "bare_electron_affinity_eV": 4.63}, "fit": "4 cells of OsSb₂(010) on 1 of SiB₃(100), with [100] along [001], in 77.8 Å² and 276 atoms; the film is strained by +4.2% and −2.8% in the plane and −1.0% along its normal", "values": {"valence_offset_eV": 0.42, "conduction_offset_eV": -0.88, "work_of_separation_J_per_m2": 2.79, "shortest_distance_across_A": 2.28, "interface_dipole_eV": -0.5, "alignment": "straddling (type I), with the lower conduction edge in OsSb₂ and the higher valence edge in OsSb₂"}, "standard_errors": {}, "definitions": {"valence_offset_eV": "The film's valence edge less the substrate's.", "conduction_offset_eV": "The film's conduction edge less the substrate's.", "work_of_separation_J_per_m2": "The energy to part the interface into two relaxed slabs, with the film still strained.", "shortest_distance_across_A": "The shortest distance between an atom of the substrate and one of the film.", "interface_dipole_eV": "How far joining raises the film's levels against the substrate's, from where a common vacuum level puts them."}, "search": ["the learned potential PET-MAD, with D3's dispersion, relaxed 30 placings of 2 pairs of endings, and has a work of separation of 2.95 J/m² for this one", "SiB₃ ends, before relaxing and in one cell of its face, in Si₂, B₄ at 0.5 Å, B₄ at 1.0 Å, Si₄B₈ at 1.9 Å", "OsSb₂ ends, before relaxing and in one cell of its face, in Sb, Os at 0.9 Å, Sb at 1.9 Å"], "other_endings": ["in the same DFT with SiB₃ ending in Si, Si at 0.3 Å, B₄ at 0.8 Å, B₄ at 1.3 Å (the cut goes through a plane of Si₂, and leaves it partly filled, with Si), which ranks 1.17 J/m² behind: valence offset +0.43 eV, conduction offset −0.88 eV, dipole −0.09 eV and work of separation 1.73 J/m², with a bare ionisation energy of 6.03 eV for SiB₃ and Os–B nearest across (its joined cell's furthest atom, of Si, moved 0.67 Å; less sure, for a field in a slab, next to no gap in the joined cell and states deep in a bare slab's gap)"], "bonding": "shortest distance across 2.28 Å (Os–Si, the film's atom first); contacts within 1.17 times their covalent radii and 0.7 Å of both atoms' shortest: Os–Si 2.6 per nm² at 2.28–2.30 Å, Os–B 2.6 per nm² at 2.29 Å, Sb–Si 5.1 per nm² at 2.73–2.84 Å", "structure": {"cell_A": [[6.2, 0.0, 0.0], [0.0, 12.542, 0.0], [0.0, 0.0, 60.48]], "symbols": "Si Si B B B B B B B B Si Si Si Si B B B B B B B B B B B B B B B B Si Si Si Si B B B B B B B B Si Si Si Si B B B B B B B B B B B B B B B B Si Si Si Si B B B B B B B B Si Si Si Si B B B B B B B B B B B B B B B B Si Si Si Si B B B B B B B B Si Si Si Si B B B B B B B B B B B B B B B B Si Si Si Si B B B B B B B B Si Si Si Si B B B B B B B B B B B B B B B B Si Si Si Si B B B B B B B B Si Si Si Si B B B B B B B B B B B B B B B B Si Si Sb Os Sb Sb Os Sb Sb Os Sb Sb Os Sb Sb Os Sb Sb Os Sb Sb Os Sb Sb Os Sb Sb Os Sb Sb Os Sb Sb Os Sb Sb Os Sb Sb Os Sb Sb Os Sb Sb Os Sb Sb Os Sb Sb Os Sb Sb Os Sb Sb Os Sb Sb Os Sb Sb Os Sb Sb Os Sb Sb Os Sb Sb Os Sb Sb Os Sb Sb Os Sb Sb Os Sb Sb Os Sb", "substrate_atoms": 192, "positions_from_the_learned_potential_A": [[5.35, 9.39, 6.53], [0.88, 3.12, 6.54], [0.81, 6.32, 7.02], [5.39, 0.05, 7.01], [5.42, 6.2, 7.01], [0.79, 12.47, 7.01], [6.11, 7.73, 7.4], [0.09, 1.46, 7.4], [0.12, 4.79, 7.41], [6.09, 11.06, 7.41], [3.09, 4.28, 8.33], [3.13, 8.27, 8.31], [3.07, 1.99, 8.31], [3.11, 10.55, 8.33], [1.49, 5.44, 8.32], [4.73, 7.1, 8.31], [1.47, 0.83, 8.31], [4.71, 11.71, 8.31], [4.81, 5.24, 8.29], [1.42, 7.29, 8.29], [4.79, 1.02, 8.29], [1.39, 11.52, 8.29], [0.05, 4.85, 9.24], [6.15, 11.12, 9.24], [6.16, 7.69, 9.24], [0.03, 1.42, 9.24], [5.25, 6.22, 9.75], [0.95, 12.49, 9.75], [0.96, 6.32, 9.75], [5.24, 0.05, 9.75], [0.4, 3.13, 10.29], [5.81, 9.4, 10.29], [2.7, 3.13, 10.58], [3.5, 9.4, 10.58], [4.06, 0.03, 11.02], [2.14, 6.3, 11.02], [2.13, 12.51, 11.01], [4.07, 6.24, 11.01], [3.08, 1.41, 11.56], [3.12, 7.68, 11.56], [3.12, 11.13, 11.56], [3.08, 4.86, 11.56], [0.02, 10.6, 12.48], [6.18, 1.94, 12.48], [0.02, 8.21, 12.48], [6.18, 4.33, 12.48], [4.52, 11.67, 12.48], [1.68, 0.87, 12.48], [4.52, 7.14, 12.48], [1.68, 5.4, 12.48], [1.71, 11.61, 12.48], [4.49, 0.93, 12.48], [1.71, 7.21, 12.48], [4.49, 5.34, 12.48], [3.12, 11.13, 13.4], [3.08, 4.86, 13.4], [3.08, 1.41, 13.4], [3.12, 7.69, 13.4], [2.14, 12.52, 13.94], [4.06, 6.25, 13.94], [4.06, 0.02, 13.94], [2.14, 6.29, 13.94], [3.49, 9.41, 14.41], [2.71, 3.14, 14.41], [5.81, 9.41, 14.72], [0.39, 3.14, 14.72], [0.96, 6.29, 15.19], [5.24, 0.02, 15.19], [5.24, 6.25, 15.19], [0.96, 12.52, 15.19], [6.18, 7.69, 15.73], [0.02, 1.41, 15.73], [0.02, 4.86, 15.73], [6.18, 11.13, 15.73], [3.12, 4.33, 16.65], [3.08, 8.21, 16.65], [3.12, 1.94, 16.65], [3.08, 10.6, 16.65], [1.42, 5.4, 16.65], [4.78, 7.14, 16.65], [1.42, 0.87, 16.65], [4.78, 11.67, 16.65], [4.81, 5.34, 16.65], [1.39, 7.21, 16.65], [4.81, 0.93, 16.65], [1.39, 11.61, 16.65], [0.02, 4.86, 17.58], [6.18, 11.13, 17.58], [6.18, 7.69, 17.58], [0.02, 1.41, 17.58], [5.24, 6.25, 18.12], [0.96, 12.52, 18.12], [0.96, 6.29, 18.12], [5.24, 0.02, 18.12], [0.39, 3.14, 18.59], [5.81, 9.41, 18.59], [2.71, 3.14, 18.89], [3.49, 9.41, 18.89], [4.06, 0.02, 19.37], [2.14, 6.29, 19.37], [2.14, 12.52, 19.37], [4.06, 6.25, 19.37], [3.08, 1.41, 19.9], [3.12, 7.69, 19.9], [3.12, 11.13, 19.9], [3.08, 4.86, 19.9], [0.02, 10.6, 20.83], [6.18, 1.94, 20.83], [0.02, 8.21, 20.83], [6.18, 4.33, 20.83], [4.52, 11.67, 20.83], [1.68, 0.87, 20.83], [4.52, 7.14, 20.83], [1.68, 5.4, 20.83], [1.71, 11.61, 20.83], [4.49, 0.93, 20.83], [1.71, 7.21, 20.83], [4.49, 5.34, 20.83], [3.12, 11.13, 21.76], [3.08, 4.86, 21.76], [3.08, 1.41, 21.76], [3.12, 7.69, 21.76], [2.14, 12.52, 22.29], [4.06, 6.25, 22.29], [4.06, 0.02, 22.29], [2.14, 6.29, 22.29], [3.49, 9.41, 22.77], [2.71, 3.14, 22.77], [5.81, 9.41, 23.07], [0.39, 3.14, 23.07], [0.96, 6.29, 23.54], [5.24, 0.02, 23.54], [5.24, 6.25, 23.54], [0.96, 12.52, 23.54], [6.18, 7.69, 24.08], [0.02, 1.41, 24.08], [0.02, 4.86, 24.08], [6.18, 11.13, 24.08], [3.12, 4.33, 25.01], [3.08, 8.21, 25.01], [3.12, 1.94, 25.01], [3.08, 10.6, 25.01], [1.42, 5.4, 25.01], [4.78, 7.14, 25.01], [1.42, 0.87, 25.01], [4.78, 11.67, 25.01], [4.81, 5.34, 25.01], [1.39, 7.21, 25.01], [4.81, 0.93, 25.01], [1.39, 11.61, 25.01], [0.02, 4.86, 25.91], [6.18, 11.13, 25.91], [6.19, 7.69, 25.93], [0.02, 1.42, 25.93], [5.25, 6.25, 26.49], [0.97, 12.52, 26.45], [0.97, 6.29, 26.45], [5.25, 0.02, 26.49], [0.39, 3.14, 26.89], [5.8, 9.42, 26.89], [2.71, 3.08, 27.25], [3.5, 9.35, 27.24], [4.08, 12.54, 27.77], [2.16, 6.25, 27.68], [2.15, 12.49, 27.68], [4.09, 6.24, 27.77], [3.05, 1.36, 28.3], [3.09, 7.63, 28.29], [3.13, 11.1, 28.21], [3.11, 4.83, 28.21], [6.18, 10.47, 29.08], [6.17, 1.88, 29.37], [6.19, 8.16, 29.38], [6.16, 4.21, 29.09], [4.5, 11.61, 29.26], [1.61, 0.77, 29.15], [4.47, 7.09, 29.31], [1.65, 5.3, 29.07], [1.67, 11.52, 29.05], [4.44, 0.86, 29.3], [1.64, 7.09, 29.14], [4.48, 5.3, 29.25], [3.06, 11.02, 30.01], [3.03, 4.75, 30.01], [2.96, 1.33, 30.12], [3.0, 7.61, 30.12], [2.08, 12.34, 30.53], [3.85, 6.19, 30.8], [3.84, 12.47, 30.81], [2.09, 6.11, 30.53], [3.37, 9.36, 31.03], [3.33, 3.08, 31.03], [2.76, 4.84, 53.95], [4.52, 3.28, 52.75], [0.37, 4.84, 52.06], [3.45, 3.28, 50.46], [1.49, 4.85, 49.59], [5.74, 3.28, 48.66], [2.63, 4.85, 47.19], [4.6, 3.28, 46.27], [0.36, 4.87, 45.34], [3.46, 3.29, 43.88], [1.5, 4.85, 42.95], [5.74, 3.28, 42.02], [2.63, 4.85, 40.56], [4.6, 3.28, 39.63], [0.36, 4.87, 38.71], [3.46, 3.29, 37.24], [1.5, 4.87, 36.32], [5.74, 3.29, 35.41], [2.63, 4.9, 33.94], [4.49, 3.29, 33.01], [0.48, 5.04, 32.05], [2.76, 7.98, 53.95], [4.52, 6.41, 52.75], [0.37, 7.98, 52.06], [3.45, 6.42, 50.46], [1.49, 7.98, 49.59], [5.74, 6.41, 48.66], [2.63, 7.98, 47.19], [4.6, 6.42, 46.27], [0.36, 8.0, 45.34], [3.46, 6.43, 43.88], [1.5, 7.98, 42.95], [5.74, 6.41, 42.02], [2.63, 7.98, 40.56], [4.6, 6.42, 39.63], [0.36, 8.0, 38.71], [3.46, 6.43, 37.24], [1.5, 7.99, 36.3], [5.73, 6.43, 35.37], [2.64, 7.96, 33.87], [4.62, 6.37, 32.92], [0.25, 8.12, 32.04], [2.76, 11.11, 53.95], [4.52, 9.55, 52.75], [0.37, 11.11, 52.06], [3.45, 9.55, 50.46], [1.49, 11.12, 49.59], [5.74, 9.55, 48.66], [2.63, 11.12, 47.19], [4.6, 9.56, 46.27], [0.36, 11.14, 45.34], [3.46, 9.56, 43.88], [1.5, 11.12, 42.95], [5.74, 9.55, 42.02], [2.63, 11.12, 40.56], [4.6, 9.56, 39.63], [0.36, 11.14, 38.71], [3.46, 9.56, 37.24], [1.5, 11.14, 36.32], [5.74, 9.57, 35.41], [2.64, 11.17, 33.94], [4.5, 9.57, 33.02], [0.48, 11.31, 32.07], [2.76, 1.71, 53.95], [4.52, 0.14, 52.75], [0.37, 1.71, 52.06], [3.45, 0.14, 50.46], [1.49, 1.71, 49.59], [5.74, 0.14, 48.66], [2.63, 1.71, 47.19], [4.6, 0.15, 46.27], [0.36, 1.73, 45.34], [3.46, 0.16, 43.88], [1.5, 1.71, 42.95], [5.74, 0.14, 42.02], [2.63, 1.71, 40.56], [4.6, 0.15, 39.63], [0.36, 1.73, 38.71], [3.46, 0.16, 37.24], [1.5, 1.72, 36.3], [5.73, 0.16, 35.37], [2.64, 1.69, 33.87], [4.62, 0.1, 32.93], [0.24, 1.85, 32.04]], "relaxed_positions_A": [[5.35, 9.39, 6.53], [0.88, 3.12, 6.54], [0.81, 6.32, 7.02], [5.39, 0.05, 7.01], [5.42, 6.2, 7.01], [0.79, 12.47, 7.01], [6.11, 7.73, 7.4], [0.09, 1.46, 7.4], [0.12, 4.79, 7.41], [6.09, 11.06, 7.41], [3.09, 4.28, 8.33], [3.13, 8.27, 8.31], [3.07, 1.99, 8.31], [3.11, 10.55, 8.33], [1.49, 5.44, 8.32], [4.73, 7.1, 8.31], [1.47, 0.83, 8.31], [4.71, 11.71, 8.31], [4.81, 5.24, 8.29], [1.42, 7.29, 8.29], [4.79, 1.02, 8.29], [1.39, 11.52, 8.29], [0.05, 4.85, 9.24], [6.15, 11.12, 9.24], [6.16, 7.69, 9.24], [0.03, 1.42, 9.24], [5.25, 6.22, 9.75], [0.95, 12.49, 9.75], [0.96, 6.32, 9.75], [5.24, 0.05, 9.75], [0.4, 3.13, 10.29], [5.81, 9.4, 10.29], [2.7, 3.13, 10.58], [3.5, 9.4, 10.58], [4.06, 0.03, 11.02], [2.14, 6.3, 11.02], [2.13, 12.51, 11.01], [4.07, 6.24, 11.01], [3.08, 1.41, 11.56], [3.12, 7.68, 11.56], [3.12, 11.13, 11.56], [3.08, 4.86, 11.56], [0.02, 10.6, 12.48], [6.18, 1.94, 12.48], [0.02, 8.21, 12.48], [6.18, 4.33, 12.48], [4.52, 11.67, 12.48], [1.68, 0.87, 12.48], [4.52, 7.14, 12.48], [1.68, 5.4, 12.48], [1.71, 11.61, 12.48], [4.49, 0.93, 12.48], [1.71, 7.21, 12.48], [4.49, 5.34, 12.48], [3.12, 11.13, 13.4], [3.08, 4.86, 13.4], [3.08, 1.41, 13.4], [3.12, 7.69, 13.4], [2.14, 12.52, 13.94], [4.06, 6.25, 13.94], [4.06, 0.02, 13.94], [2.14, 6.29, 13.94], [3.49, 9.41, 14.41], [2.71, 3.14, 14.41], [5.81, 9.41, 14.72], [0.39, 3.14, 14.72], [0.96, 6.29, 15.19], [5.24, 0.02, 15.19], [5.24, 6.25, 15.19], [0.96, 12.52, 15.19], [6.18, 7.69, 15.73], [0.02, 1.41, 15.73], [0.02, 4.86, 15.73], [6.18, 11.13, 15.73], [3.12, 4.33, 16.65], [3.08, 8.21, 16.65], [3.12, 1.94, 16.65], [3.08, 10.6, 16.65], [1.42, 5.4, 16.65], [4.78, 7.14, 16.65], [1.42, 0.87, 16.65], [4.78, 11.67, 16.65], [4.81, 5.34, 16.65], [1.39, 7.21, 16.65], [4.81, 0.93, 16.65], [1.39, 11.61, 16.65], [0.02, 4.86, 17.58], [6.18, 11.13, 17.58], [6.18, 7.69, 17.58], [0.02, 1.41, 17.58], [5.24, 6.25, 18.12], [0.96, 12.52, 18.12], [0.96, 6.29, 18.12], [5.24, 0.02, 18.12], [0.39, 3.14, 18.59], [5.81, 9.41, 18.59], [2.71, 3.14, 18.89], [3.49, 9.41, 18.89], [4.06, 0.02, 19.37], [2.14, 6.29, 19.37], [2.14, 12.52, 19.37], [4.06, 6.25, 19.37], [3.08, 1.41, 19.9], [3.12, 7.69, 19.9], [3.12, 11.13, 19.9], [3.08, 4.86, 19.9], [0.02, 10.6, 20.83], [6.18, 1.94, 20.83], [0.02, 8.21, 20.83], [6.18, 4.33, 20.83], [4.52, 11.67, 20.83], [1.68, 0.87, 20.83], [4.52, 7.14, 20.83], [1.68, 5.4, 20.83], [1.71, 11.61, 20.83], [4.49, 0.93, 20.83], [1.71, 7.21, 20.83], [4.49, 5.34, 20.83], [3.12, 11.13, 21.76], [3.08, 4.86, 21.76], [3.08, 1.41, 21.76], [3.12, 7.69, 21.76], [2.14, 12.52, 22.29], [4.06, 6.25, 22.29], [4.06, 0.02, 22.29], [2.14, 6.29, 22.29], [3.49, 9.41, 22.77], [2.71, 3.14, 22.77], [5.81, 9.41, 23.07], [0.39, 3.14, 23.07], [0.96, 6.29, 23.54], [5.24, 0.02, 23.54], [5.24, 6.25, 23.54], [0.96, 12.52, 23.54], [6.18, 7.69, 24.08], [0.02, 1.41, 24.08], [0.02, 4.86, 24.08], [6.18, 11.13, 24.08], [3.12, 4.33, 25.01], [3.08, 8.21, 25.01], [3.12, 1.94, 25.01], [3.08, 10.6, 25.01], [1.42, 5.4, 25.01], [4.78, 7.14, 25.01], [1.42, 0.87, 25.01], [4.78, 11.67, 25.01], [4.81, 5.34, 25.01], [1.39, 7.21, 25.01], [4.81, 0.93, 25.01], [1.39, 11.61, 25.01], [0.02, 4.85, 25.93], [6.19, 11.12, 25.93], [6.18, 7.7, 25.92], [0.02, 1.42, 25.93], [5.25, 6.25, 26.48], [0.97, 12.52, 26.45], [0.97, 6.29, 26.45], [5.25, 0.02, 26.48], [0.38, 3.14, 26.91], [5.84, 9.41, 26.93], [2.7, 3.15, 27.26], [3.53, 9.42, 27.23], [4.09, 12.57, 27.77], [2.15, 6.3, 27.69], [2.15, 12.53, 27.7], [4.09, 6.26, 27.76], [3.09, 1.41, 28.25], [3.12, 7.69, 28.22], [3.12, 11.14, 28.24], [3.09, 4.88, 28.26], [6.2, 10.58, 29.32], [6.18, 1.97, 29.33], [6.2, 8.26, 29.29], [6.18, 4.35, 29.4], [4.52, 11.67, 29.27], [1.63, 0.88, 29.13], [4.51, 7.17, 29.26], [1.63, 5.43, 29.14], [1.67, 11.61, 29.11], [4.48, 0.93, 29.26], [1.67, 7.23, 29.1], [4.48, 5.37, 29.27], [3.06, 11.1, 30.04], [3.01, 4.86, 30.07], [3.01, 1.45, 30.06], [3.06, 7.75, 30.03], [2.22, 12.52, 30.5], [3.87, 6.3, 30.76], [3.87, 12.56, 30.76], [2.22, 6.34, 30.49], [3.32, 9.42, 31.05], [3.23, 3.15, 31.06], [2.56, 4.71, 54.01], [4.32, 3.14, 52.8], [0.17, 4.71, 52.12], [3.25, 3.15, 50.52], [1.28, 4.71, 49.65], [5.54, 3.14, 48.72], [2.43, 4.71, 47.25], [4.4, 3.15, 46.33], [0.16, 4.73, 45.4], [3.26, 3.16, 43.93], [1.3, 4.71, 43.01], [5.54, 3.14, 42.08], [2.43, 4.71, 40.61], [4.4, 3.15, 39.69], [0.16, 4.73, 38.76], [3.26, 3.16, 37.3], [1.28, 4.73, 36.36], [5.53, 3.15, 35.46], [2.41, 4.76, 33.95], [4.31, 3.15, 33.09], [0.04, 4.69, 32.11], [2.56, 7.84, 54.01], [4.32, 6.28, 52.8], [0.17, 7.84, 52.12], [3.25, 6.28, 50.52], [1.28, 7.85, 49.65], [5.54, 6.28, 48.72], [2.43, 7.85, 47.25], [4.4, 6.29, 46.33], [0.16, 7.87, 45.4], [3.26, 6.29, 43.93], [1.3, 7.85, 43.01], [5.54, 6.28, 42.08], [2.43, 7.85, 40.61], [4.4, 6.29, 39.69], [0.16, 7.87, 38.76], [3.26, 6.29, 37.3], [1.3, 7.85, 36.38], [5.52, 6.3, 35.41], [2.41, 7.84, 33.96], [4.39, 6.29, 32.99], [0.1, 7.85, 32.1], [2.56, 10.98, 54.01], [4.32, 9.41, 52.8], [0.17, 10.98, 52.12], [3.25, 9.42, 50.52], [1.28, 10.98, 49.65], [5.54, 9.42, 48.72], [2.43, 10.98, 47.25], [4.4, 9.42, 46.33], [0.16, 11.0, 45.4], [3.26, 9.43, 43.93], [1.3, 10.98, 43.01], [5.54, 9.42, 42.08], [2.43, 10.98, 40.61], [4.4, 9.42, 39.69], [0.16, 11.0, 38.76], [3.26, 9.43, 37.3], [1.29, 11.0, 36.37], [5.54, 9.42, 35.47], [2.41, 11.01, 33.96], [4.36, 9.42, 33.08], [0.1, 11.0, 32.1], [2.56, 1.57, 54.01], [4.32, 0.01, 52.8], [0.17, 1.57, 52.12], [3.25, 0.01, 50.52], [1.28, 1.58, 49.65], [5.54, 0.01, 48.72], [2.43, 1.58, 47.25], [4.4, 0.01, 46.33], [0.16, 1.59, 45.4], [3.26, 0.02, 43.93], [1.3, 1.58, 43.01], [5.54, 0.01, 42.08], [2.43, 1.58, 40.61], [4.4, 0.01, 39.69], [0.16, 1.59, 38.76], [3.26, 0.02, 37.3], [1.28, 1.57, 36.36], [5.52, 0.01, 35.41], [2.41, 1.54, 33.96], [4.39, 0.02, 32.99], [0.06, 1.6, 32.09]], "largest_force_eV_per_A": 0.062}, "notes_on_the_results": {"warnings": ["The slab of SiB₃ carries a field, by which its levels are put 0.31 eV higher at the interface than in its middle. The values are less sure for that.", "Alone, the slab of SiB₃ has states deep in its gap, as a face that isn't fully reconstructed does. Its bare levels, the dipole and the work may therefore be far from a real surface's, and so may the line-up where the crystals hardly bond.", "Alone, the slab of OsSb₂ has states deep in its gap, as a face that isn't fully reconstructed does. Its bare levels, the dipole and the work may therefore be far from a real surface's, and so may the line-up where the crystals hardly bond.", "The joined cell has next to no gap in r²SCAN, so the offsets depend on how the states there are filled."]}, "run_times": ["structure search with the learned potential PET-MAD and D3 (276 atoms): 947 s on 16 vCPUs (AMD EPYC).", "r²SCAN+rVV10 potentials and edges of a bulk crystal in our DFT code, 2 runs (6 to 32 atoms): 4 to 14 s each on 16 vCPUs (AMD EPYC).", "HSE06 band edges of a bulk crystal in our DFT code, 2 runs (6 to 32 atoms): 11 to 16 s each on 16 vCPUs (AMD EPYC, Intel Xeon).", "r²SCAN+rVV10 relaxation of a slab in our DFT code, 7 runs (84 to 276 atoms): 289 to 4,515 s each on 16 vCPUs (Intel Xeon).", "r²SCAN+rVV10 single point of a slab in our DFT code, 5 runs (84 to 276 atoms): 64 to 578 s each on 16 vCPUs (AMD EPYC, Intel Xeon)."]}